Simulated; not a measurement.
{"series": "Thermal ALD on Mo(321) from MoH2Cp2", "what_changes": "the co-reactant", "about": "These values are gathered from the members' own records, and the series may have further members that aren't given here. A pair of members is compared in the methods that have both. The methods disagree on it if two put it in opposite orders, each by more than any stated margin, and it's otherwise too close to tell if one is within that margin. Signs are counted likewise. A percentage is null where the mean size is within the margin. Agreement between methods doesn't show that they're right.", "quantities": [{"quantity": "the lowest temperature at which the film grows, limited or not, in K", "methods_and_checks": ["Our own mean-field simulations of thermal ALD on one face of the film, every 25 °C from 50 to 650 °C, with rate constants from plane-wave DFT: rev-vdW-DF2's structures and vibrations, and each functional's single points. Doses are 10 Pa of the precursor for 2 s and 100 Pa of each co-reactant for 10 s. optB88-vdW is close kin to rev-vdW-DF2, and RPBE has no dispersion, which can give a molecule a false barrier to landing. The model has only the film's own surface and buries free carbon only where a quantity says so, so it can miss the decomposition that ends a real window. It assumes that by-products never return, so that an uphill cycle can run, that a dose of Si or B limits itself, and that just one layer of a compound film can react in a cycle, and mixes freely. It also assumes that H and a co-reactant's own species don't crowd the precursor's, though in DFT's layers they do. Many windows rest on that, so a note gives rev-vdW-DF2's value with shared crowding where it differs. Each cycle has its own list of steps, whose choice can change a carbon-bearing precursor's growth hundreds of times, and decide whether there is any. A full layer can jam, since a step's products need their whole size in it, which can give a false lack of growth. Growth can be very sensitive to those sizes: making one residue 7% smaller cut one cycle's a hundredfold, and giving fragments that differ only in H their own sizes, in place of one, moved some onsets by over 200 K, in several functionals alike. Growth counts as the film's where it's near its composition, the precursor doesn't go on depositing with its residues, and no one foreign solid stays favoured, with over one atom a nm² of its foreign elements on the face, through all the doses (in unlimited growth, the precursor's) of the last cycle, or of most of the last ones where they swing. One usually is after some dose, so a real film may be impure. Growth doesn't count as self-limited where a longer dose of the precursor, or of a co-reactant with Al or Zn, was found to raise the deposit steeply, to several layers. All four functionals put every checked deposition from a halide, a carbonyl or RuO4 too far uphill, by about half of its enthalpy's mean size, so a lack of growth, or etching, may be false even where they agree. This model missed our pass mark against published processes (70% of each outcome right, and temperatures within 50 K, better than guessing their median and 75% in order). So did an earlier version, whose cases guided its changes. It ran at its own doses, on flat faces, and is fitted to no case, but wasn't built blind to any. Growth counted, self-limited or not, at any temperature that the paper tried, unless one foreign solid stayed favoured. The figures are rev-vdW-DF2's. Its new cases are too few for a pass. Of 6 processes that grew the metal, it grew it in 3, but all of those are just old cases with one more dose. In 6 that grew an oxide or a nitride, it grew no metal, but nothing else either. For 7 precursors, its temperatures of decomposition were a mean 219 K from the published ones (42% of the absolute temperature; +162 K with its sign), or 120 K (23%; +40 K) if their carbon can become graphite, against 85 K for guessing their median. Many of the published ones are only upper bounds, and one is disputed. On the old cases, which are no test of the changes, it grew the metal in 19 of the 24 that did (RPBE in 4, and rev-vdW-DF2 in 2 if every adsorbate crowds every other), and wrongly in 3 of the 11 that didn't. It was off by 78 K (16%; +58 K) in 18 lowest reported temperatures of growth, against 47 K for guessing, and by 267 K (50%; +255 K) in 8 of decomposition, or 126 K (24%; +37 K) with graphite, against 86 K. Temperatures outside 50 to 650 °C count as those ends, and without graphite 9 of the 15 precursors didn't decompose below 650 °C. Most of the processes that grew the metal burn the ligands of Ru, Rh or Ir, and none confirms the model's growth from a chloride, or of a silicide or an aluminide. The model also missed our pass mark on published processes for Co, Cu, Ni, Pt, W and four nitrides, with no silicide or aluminide among them. They were listed beforehand, but the model was then changed after runs on closely related cycles, and a few weren't calculated. In rev-vdW-DF2 it grew the metal in 13 of 15 that did (7 if every adsorbate crowds every other, and 4 in RPBE), though two of those were only a Cu precursor's own decomposition. The count stayed at 13 until more of nitrogen's steps were added, which made it 14, but that came after these results had been seen, so the gain is no test. It grew the metal in just 2 of 12 more that had been set aside as poorer tests. It grew a conducting nitride in 2 of 10 that did, and only from 450 °C. Of 28 that gave an oxide, another nitride or nothing, it wrongly grew the conductor in 11 (4 with that crowding), and nothing in 14. With O₂ or O₃ as the only co-reactant, all 12 processes of Co, Cu, Ni and W really gave oxides, but it gave the metal in 7. It was off by a mean 122 K (23% of the absolute temperature; +89 K with its sign) in 11 lowest reported temperatures of growth, most of all on the nitrides, against 79 K for guessing their median. In 11 temperatures of decomposition, many only bounds and none on Cu or Ni, it was off by 264 K (51%; +264 K), or 135 K (26%; +84 K) with graphite, against 66 K. Those figures count as 650 °C the 2 that didn't grow below that, and the 7 that didn't decompose (1 with graphite)."], "members": [{"member": "CH3OH", "note": "None up to 923 K in rev-vdW-DF2, r²SCAN+rVV10, optB88-vdW and RPBE. In the model all sites are alike, and each fragment and top has the best place that was found, so on this face every site can act as the step's edge, and the terraces have no paths of their own. As the precursor lands, a ligand already lets go of much of its hold on the metal, so its binding includes that, and its first barriers aren't those of the whole molecule. Whether a search finds such a form is partly chance, and can make similar precursors' binding differ by over 2 eV. The precursor's carbon has no sink in the model's main runs, so any that stays shuts the face, and limits the growth by assumption. A lack of deposition by the precursor alone, or a window's upper end, is therefore no sign that it's stable. In the other limit, if its carbon can also become graphite with no barrier, which may be too easy, the precursor alone first goes on depositing at 150 °C in rev-vdW-DF2. Only bare C atoms and chains become graphite, so any other fragments can jam the face, and delay that by over 100 K."}, {"member": "H2", "note": "None up to 923 K in rev-vdW-DF2, r²SCAN+rVV10, optB88-vdW and RPBE. The cycles already deposit from 773 K in rev-vdW-DF2 (solid C), 773 K in r²SCAN+rVV10 (solid C) and 773 K in optB88-vdW (solid C), and only the favouring of that solid keeps this from counting. How much of it would form wasn't calculated. In the model all sites are alike, and each fragment and top has the best place that was found, so on this face every site can act as the step's edge, and the terraces have no paths of their own. As the precursor lands, a ligand already lets go of much of its hold on the metal, so its binding includes that, and its first barriers aren't those of the whole molecule. Whether a search finds such a form is partly chance, and can make similar precursors' binding differ by over 2 eV. The precursor's carbon has no sink in the model's main runs, so any that stays shuts the face, and limits the growth by assumption. A lack of deposition by the precursor alone, or a window's upper end, is therefore no sign that it's stable. In the other limit, if its carbon can also become graphite with no barrier, which may be too easy, the precursor alone first goes on depositing at 150 °C in rev-vdW-DF2. Only bare C atoms and chains become graphite, so any other fragments can jam the face, and delay that by over 100 K. Near or below the simulated amounts of C*, DFT's layers rebuild the face or react, so their saturation is unsure, and a real face may go on reacting."}, {"member": "H2O", "note": "With shared crowding, none. The cycles already deposit from 498 K in rev-vdW-DF2 (solid MoC), 523 K in r²SCAN+rVV10 (solid MoC), 498 K in optB88-vdW (solid MoO2) and 598 K in RPBE (solid Mo2C), and only the favouring of that solid keeps this from counting. How much of it would form wasn't calculated. At 375 °C rev-vdW-DF2 favours solid C after MoH2Cp2, by 0.64 eV an atom; and MoO2 after H2O, by 0.38 eV an atom. The model keeps such atoms on top, for another dose to remove, so a real film may be less pure, or that solid. In the model all sites are alike, and each fragment and top has the best place that was found, so on this face every site can act as the step's edge, and the terraces have no paths of their own. As the precursor lands, a ligand already lets go of much of its hold on the metal, so its binding includes that, and its first barriers aren't those of the whole molecule. Whether a search finds such a form is partly chance, and can make similar precursors' binding differ by over 2 eV. The precursor's carbon has no sink in the model's main runs, so any that stays shuts the face, and limits the growth by assumption. A lack of deposition by the precursor alone, or a window's upper end, is therefore no sign that it's stable. In the other limit, if its carbon can also become graphite with no barrier, which may be too easy, the precursor alone first goes on depositing at 150 °C in rev-vdW-DF2. Only bare C atoms and chains become graphite, so any other fragments can jam the face, and delay that by over 100 K. Near or below the simulated amounts of C* and O*, DFT's layers rebuild the face or react, so their saturation is unsure, and a real face may go on reacting.", "rev-vdW-DF2": 598.0, "r²SCAN+rVV10": 623.0, "optB88-vdW": 598.0, "RPBE": 673.0}, {"member": "HCOOH", "note": "With shared crowding, none. At 400 °C rev-vdW-DF2 favours solid C after MoH2Cp2, by 0.63 eV an atom; and MoO2 after HCOOH, by 0.60 eV an atom. The model keeps such atoms on top, for another dose to remove, so a real film may be less pure, or that solid. In the model all sites are alike, and each fragment and top has the best place that was found, so on this face every site can act as the step's edge, and the terraces have no paths of their own. As the precursor lands, a ligand already lets go of much of its hold on the metal, so its binding includes that, and its first barriers aren't those of the whole molecule. Whether a search finds such a form is partly chance, and can make similar precursors' binding differ by over 2 eV. The precursor's carbon has no sink in the model's main runs, so any that stays shuts the face, and limits the growth by assumption. A lack of deposition by the precursor alone, or a window's upper end, is therefore no sign that it's stable. In the other limit, if its carbon can also become graphite with no barrier, which may be too easy, the precursor alone first goes on depositing at 150 °C in rev-vdW-DF2. Only bare C atoms and chains become graphite, so any other fragments can jam the face, and delay that by over 100 K. At 375 °C in r²SCAN+rVV10, where no growth is given, Mo starts to deposit within 200 more cycles, though perhaps not as the pure film. A functional was run so long at one temperature at most, so growth may start late at others too. Near or below the simulated amounts of C* and O*, DFT's layers rebuild the face or react, so their saturation is unsure, and a real face may go on reacting.", "rev-vdW-DF2": 648.0, "r²SCAN+rVV10": 673.0, "optB88-vdW": 673.0, "RPBE": 798.0}, {"member": "N2H4", "note": "None up to 923 K in rev-vdW-DF2, r²SCAN+rVV10, optB88-vdW and RPBE. With shared crowding, 823 K. The cycles already deposit from 648 K in rev-vdW-DF2 (solid C), 673 K in r²SCAN+rVV10 (solid C) and 648 K in optB88-vdW (solid C), and only the favouring of that solid keeps this from counting. How much of it would form wasn't calculated. In the model all sites are alike, and each fragment and top has the best place that was found, so on this face every site can act as the step's edge, and the terraces have no paths of their own. As the precursor lands, a ligand already lets go of much of its hold on the metal, so its binding includes that, and its first barriers aren't those of the whole molecule. Whether a search finds such a form is partly chance, and can make similar precursors' binding differ by over 2 eV. The precursor's carbon has no sink in the model's main runs, so any that stays shuts the face, and limits the growth by assumption. A lack of deposition by the precursor alone, or a window's upper end, is therefore no sign that it's stable. In the other limit, if its carbon can also become graphite with no barrier, which may be too easy, the precursor alone first goes on depositing at 150 °C in rev-vdW-DF2. Only bare C atoms and chains become graphite, so any other fragments can jam the face, and delay that by over 100 K. Near or below the simulated amounts of C* and N*, DFT's layers rebuild the face or react, so their saturation is unsure, and a real face may go on reacting."}, {"member": "NH3", "note": "None up to 923 K in rev-vdW-DF2, r²SCAN+rVV10, optB88-vdW and RPBE. The cycles already deposit from 848 K in rev-vdW-DF2 (solid C), 873 K in r²SCAN+rVV10 (solid C) and 848 K in optB88-vdW (solid C), and only the favouring of that solid keeps this from counting. How much of it would form wasn't calculated. In the model all sites are alike, and each fragment and top has the best place that was found, so on this face every site can act as the step's edge, and the terraces have no paths of their own. As the precursor lands, a ligand already lets go of much of its hold on the metal, so its binding includes that, and its first barriers aren't those of the whole molecule. Whether a search finds such a form is partly chance, and can make similar precursors' binding differ by over 2 eV. The precursor's carbon has no sink in the model's main runs, so any that stays shuts the face, and limits the growth by assumption. A lack of deposition by the precursor alone, or a window's upper end, is therefore no sign that it's stable. In the other limit, if its carbon can also become graphite with no barrier, which may be too easy, the precursor alone first goes on depositing at 150 °C in rev-vdW-DF2. Only bare C atoms and chains become graphite, so any other fragments can jam the face, and delay that by over 100 K. Near or below the simulated amounts of C* and N*, DFT's layers rebuild the face or react, so their saturation is unsure, and a real face may go on reacting."}, {"member": "O2", "note": "With shared crowding, none. The cycles already deposit from 373 K in rev-vdW-DF2 (solid MoO2), 423 K in r²SCAN+rVV10 (solid MoO2), 423 K in optB88-vdW (solid MoO2) and 523 K in RPBE (solid Mo4O11), and only the favouring of that solid keeps this from counting. How much of it would form wasn't calculated. At 350 °C rev-vdW-DF2 favours solid C after MoH2Cp2, by 0.66 eV an atom; and MoO2 after O2, by 1.55 eV an atom. The model keeps such atoms on top, for another dose to remove, so a real film may be less pure, or that solid. With O2 or O3 alone, all 12 checked published processes of Co, Cu, Ni and W gave oxides, which can't grow in these cycles, so the growth of metallic Mo is probably false. In the model all sites are alike, and each fragment and top has the best place that was found, so on this face every site can act as the step's edge, and the terraces have no paths of their own. As the precursor lands, a ligand already lets go of much of its hold on the metal, so its binding includes that, and its first barriers aren't those of the whole molecule. Whether a search finds such a form is partly chance, and can make similar precursors' binding differ by over 2 eV. The precursor's carbon has no sink in the model's main runs, so any that stays shuts the face, and limits the growth by assumption. A lack of deposition by the precursor alone, or a window's upper end, is therefore no sign that it's stable. In the other limit, if its carbon can also become graphite with no barrier, which may be too easy, the precursor alone first goes on depositing at 150 °C in rev-vdW-DF2. Only bare C atoms and chains become graphite, so any other fragments can jam the face, and delay that by over 100 K. MoO3 leaves as fast as its vapour pressure in the model allows at 300 to 375 °C in RPBE. That rate is an upper bound, and the pressure can be several powers of ten off, so any etching, onset or end of growth there is unsure. At 100 °C in rev-vdW-DF2 the cycles don't settle, but swing, and their mean is given. Such swings need the model's uniform layer, and may not be real. Up to 400 °C the film is etched as MoO3 in only some functionals (350 to 400 °C in RPBE), so that may be their error. At 350 °C that gas's vapour pressure is about 1e-16 Pa in rev-vdW-DF2, 1e-20 Pa in r²SCAN+rVV10, 1e-17 Pa in optB88-vdW and 1e-5 Pa in RPBE. Near or below the simulated amounts of O*, DFT's layers rebuild the face or react, so their saturation is unsure, and a real face may go on reacting.", "rev-vdW-DF2": 573.0, "r²SCAN+rVV10": 623.0, "optB88-vdW": 573.0, "RPBE": 548.0}, {"member": "O2 and then H2", "note": "With shared crowding, none. The cycles already deposit from 373 K in rev-vdW-DF2 (solid MoO2), 423 K in r²SCAN+rVV10 (solid MoO2), 373 K in optB88-vdW (solid MoO2) and 523 K in RPBE (solid Mo4O11), and only the favouring of that solid keeps this from counting. How much of it would form wasn't calculated. At 350 °C rev-vdW-DF2 favours solid C after MoH2Cp2, by 0.66 eV an atom; and MoO2 after O2, by 1.55 eV an atom; and MoO2 after H2, by 0.41 eV an atom. The model keeps such atoms on top, for another dose to remove, so a real film may be less pure, or that solid. In the model all sites are alike, and each fragment and top has the best place that was found, so on this face every site can act as the step's edge, and the terraces have no paths of their own. As the precursor lands, a ligand already lets go of much of its hold on the metal, so its binding includes that, and its first barriers aren't those of the whole molecule. Whether a search finds such a form is partly chance, and can make similar precursors' binding differ by over 2 eV. The precursor's carbon has no sink in the model's main runs, so any that stays shuts the face, and limits the growth by assumption. A lack of deposition by the precursor alone, or a window's upper end, is therefore no sign that it's stable. In the other limit, if its carbon can also become graphite with no barrier, which may be too easy, the precursor alone first goes on depositing at 150 °C in rev-vdW-DF2. Only bare C atoms and chains become graphite, so any other fragments can jam the face, and delay that by over 100 K. MoO3 leaves as fast as its vapour pressure in the model allows at 300 to 375 °C in RPBE. That rate is an upper bound, and the pressure can be several powers of ten off, so any etching, onset or end of growth there is unsure. At 100 °C in rev-vdW-DF2 the cycles don't settle, but swing, and their mean is given. Such swings need the model's uniform layer, and may not be real. Up to 400 °C the film is etched as MoO3 in only some functionals (350 to 400 °C in RPBE), so that may be their error. At 350 °C that gas's vapour pressure is about 1e-16 Pa in rev-vdW-DF2, 1e-20 Pa in r²SCAN+rVV10, 1e-17 Pa in optB88-vdW and 1e-5 Pa in RPBE. Near or below the simulated amounts of O*, DFT's layers rebuild the face or react, so their saturation is unsure, and a real face may go on reacting.", "rev-vdW-DF2": 548.0, "r²SCAN+rVV10": 623.0, "optB88-vdW": 573.0, "RPBE": 548.0}, {"member": "O3", "note": "With shared crowding, none. The cycles already deposit from 373 K in rev-vdW-DF2 (solid MoO2), 423 K in r²SCAN+rVV10 (solid MoO2), 423 K in optB88-vdW (solid MoO2) and 523 K in RPBE (solid Mo4O11), and only the favouring of that solid keeps this from counting. How much of it would form wasn't calculated. At 350 °C rev-vdW-DF2 favours solid C after MoH2Cp2, by 0.66 eV an atom; and MoO2 after O3, by 1.69 eV an atom. The model keeps such atoms on top, for another dose to remove, so a real film may be less pure, or that solid. With O2 or O3 alone, all 12 checked published processes of Co, Cu, Ni and W gave oxides, which can't grow in these cycles, so the growth of metallic Mo is probably false. In the model all sites are alike, and each fragment and top has the best place that was found, so on this face every site can act as the step's edge, and the terraces have no paths of their own. As the precursor lands, a ligand already lets go of much of its hold on the metal, so its binding includes that, and its first barriers aren't those of the whole molecule. Whether a search finds such a form is partly chance, and can make similar precursors' binding differ by over 2 eV. The precursor's carbon has no sink in the model's main runs, so any that stays shuts the face, and limits the growth by assumption. A lack of deposition by the precursor alone, or a window's upper end, is therefore no sign that it's stable. In the other limit, if its carbon can also become graphite with no barrier, which may be too easy, the precursor alone first goes on depositing at 150 °C in rev-vdW-DF2. Only bare C atoms and chains become graphite, so any other fragments can jam the face, and delay that by over 100 K. MoO3 leaves as fast as its vapour pressure in the model allows at 300 to 375 °C in RPBE. That rate is an upper bound, and the pressure can be several powers of ten off, so any etching, onset or end of growth there is unsure. At 100 °C in rev-vdW-DF2 the cycles don't settle, but swing, and their mean is given. Such swings need the model's uniform layer, and may not be real. Up to 400 °C the film is etched as MoO3 in only some functionals (350 to 400 °C in RPBE), so that may be their error. At 350 °C that gas's vapour pressure is about 1e-16 Pa in rev-vdW-DF2, 1e-20 Pa in r²SCAN+rVV10, 1e-17 Pa in optB88-vdW and 1e-5 Pa in RPBE. Near or below the simulated amounts of O*, DFT's layers rebuild the face or react, so their saturation is unsure, and a real face may go on reacting.", "rev-vdW-DF2": 573.0, "r²SCAN+rVV10": 623.0, "optB88-vdW": 573.0, "RPBE": 548.0}, {"member": "O3 and then H2", "note": "With shared crowding, none. The cycles already deposit from 373 K in rev-vdW-DF2 (solid MoO2), 423 K in r²SCAN+rVV10 (solid MoO2), 373 K in optB88-vdW (solid MoO2) and 523 K in RPBE (solid Mo4O11), and only the favouring of that solid keeps this from counting. How much of it would form wasn't calculated. At 350 °C rev-vdW-DF2 favours solid C after MoH2Cp2, by 0.66 eV an atom; and MoO2 after O3, by 1.69 eV an atom; and MoO2 after H2, by 0.41 eV an atom. The model keeps such atoms on top, for another dose to remove, so a real film may be less pure, or that solid. In the model all sites are alike, and each fragment and top has the best place that was found, so on this face every site can act as the step's edge, and the terraces have no paths of their own. As the precursor lands, a ligand already lets go of much of its hold on the metal, so its binding includes that, and its first barriers aren't those of the whole molecule. Whether a search finds such a form is partly chance, and can make similar precursors' binding differ by over 2 eV. The precursor's carbon has no sink in the model's main runs, so any that stays shuts the face, and limits the growth by assumption. A lack of deposition by the precursor alone, or a window's upper end, is therefore no sign that it's stable. In the other limit, if its carbon can also become graphite with no barrier, which may be too easy, the precursor alone first goes on depositing at 150 °C in rev-vdW-DF2. Only bare C atoms and chains become graphite, so any other fragments can jam the face, and delay that by over 100 K. MoO3 leaves as fast as its vapour pressure in the model allows at 300 to 375 °C in RPBE. That rate is an upper bound, and the pressure can be several powers of ten off, so any etching, onset or end of growth there is unsure. At 100 °C in rev-vdW-DF2 the cycles don't settle, but swing, and their mean is given. Such swings need the model's uniform layer, and may not be real. Up to 400 °C the film is etched as MoO3 in only some functionals (350 to 400 °C in RPBE), so that may be their error. At 350 °C that gas's vapour pressure is about 1e-16 Pa in rev-vdW-DF2, 1e-20 Pa in r²SCAN+rVV10, 1e-17 Pa in optB88-vdW and 1e-5 Pa in RPBE. Near or below the simulated amounts of O*, DFT's layers rebuild the face or react, so their saturation is unsure, and a real face may go on reacting.", "rev-vdW-DF2": 548.0, "r²SCAN+rVV10": 623.0, "optB88-vdW": 573.0, "RPBE": 548.0}], "agreement": {"margin": 25.0, "all methods but RPBE": {"on_each_member's_sign": {"agree": 6, "disagree": 0}, "on_each_pair's_order": {"agree": 5, "disagree": 0, "too_close_to_tell": 10}}, "all methods": {"on_each_member's_sign": {"agree": 6, "disagree": 0}, "on_each_pair's_order": {"agree": 5, "disagree": 0, "too_close_to_tell": 10}}, "r²SCAN+rVV10 against rev-vdW-DF2": {"on_each_member's_sign": {"agree": 6, "disagree": 0}, "on_each_pair's_order": {"agree": 5, "disagree": 0, "too_close_to_tell": 10}, "mean_difference": 50.0, "mean_absolute_difference_as_percent_of_the_mean_size": 8.6, "mean_absolute_difference_in_changes_between_members_as_percent_of_their_mean_size": 61.5}, "optB88-vdW against rev-vdW-DF2": {"on_each_member's_sign": {"agree": 6, "disagree": 0}, "on_each_pair's_order": {"agree": 5, "disagree": 0, "too_close_to_tell": 10}, "mean_difference": 12.5, "mean_absolute_difference_as_percent_of_the_mean_size": 2.2, "mean_absolute_difference_in_changes_between_members_as_percent_of_their_mean_size": 34.6}, "RPBE against rev-vdW-DF2": {"on_each_member's_sign": {"agree": 6, "disagree": 0}, "on_each_pair's_order": {"agree": 7, "disagree": 0, "too_close_to_tell": 8}, "mean_difference": 29.2, "mean_absolute_difference_as_percent_of_the_mean_size": 7.9, "mean_absolute_difference_in_changes_between_members_as_percent_of_their_mean_size": 180.8}}}, {"quantity": "the width of the film's window of self-limited growth up to 400 °C, in K (25 for each temperature in it)", "methods_and_checks": ["Our own mean-field simulations of thermal ALD on one face of the film, every 25 °C from 50 to 650 °C, with rate constants from plane-wave DFT: rev-vdW-DF2's structures and vibrations, and each functional's single points. Doses are 10 Pa of the precursor for 2 s and 100 Pa of each co-reactant for 10 s. optB88-vdW is close kin to rev-vdW-DF2, and RPBE has no dispersion, which can give a molecule a false barrier to landing. The model has only the film's own surface and buries free carbon only where a quantity says so, so it can miss the decomposition that ends a real window. It assumes that by-products never return, so that an uphill cycle can run, that a dose of Si or B limits itself, and that just one layer of a compound film can react in a cycle, and mixes freely. It also assumes that H and a co-reactant's own species don't crowd the precursor's, though in DFT's layers they do. Many windows rest on that, so a note gives rev-vdW-DF2's value with shared crowding where it differs. Each cycle has its own list of steps, whose choice can change a carbon-bearing precursor's growth hundreds of times, and decide whether there is any. A full layer can jam, since a step's products need their whole size in it, which can give a false lack of growth. Growth can be very sensitive to those sizes: making one residue 7% smaller cut one cycle's a hundredfold, and giving fragments that differ only in H their own sizes, in place of one, moved some onsets by over 200 K, in several functionals alike. Growth counts as the film's where it's near its composition, the precursor doesn't go on depositing with its residues, and no one foreign solid stays favoured, with over one atom a nm² of its foreign elements on the face, through all the doses (in unlimited growth, the precursor's) of the last cycle, or of most of the last ones where they swing. One usually is after some dose, so a real film may be impure. Growth doesn't count as self-limited where a longer dose of the precursor, or of a co-reactant with Al or Zn, was found to raise the deposit steeply, to several layers. All four functionals put every checked deposition from a halide, a carbonyl or RuO4 too far uphill, by about half of its enthalpy's mean size, so a lack of growth, or etching, may be false even where they agree. This model missed our pass mark against published processes (70% of each outcome right, and temperatures within 50 K, better than guessing their median and 75% in order). So did an earlier version, whose cases guided its changes. It ran at its own doses, on flat faces, and is fitted to no case, but wasn't built blind to any. Growth counted, self-limited or not, at any temperature that the paper tried, unless one foreign solid stayed favoured. The figures are rev-vdW-DF2's. Its new cases are too few for a pass. Of 6 processes that grew the metal, it grew it in 3, but all of those are just old cases with one more dose. In 6 that grew an oxide or a nitride, it grew no metal, but nothing else either. For 7 precursors, its temperatures of decomposition were a mean 219 K from the published ones (42% of the absolute temperature; +162 K with its sign), or 120 K (23%; +40 K) if their carbon can become graphite, against 85 K for guessing their median. Many of the published ones are only upper bounds, and one is disputed. On the old cases, which are no test of the changes, it grew the metal in 19 of the 24 that did (RPBE in 4, and rev-vdW-DF2 in 2 if every adsorbate crowds every other), and wrongly in 3 of the 11 that didn't. It was off by 78 K (16%; +58 K) in 18 lowest reported temperatures of growth, against 47 K for guessing, and by 267 K (50%; +255 K) in 8 of decomposition, or 126 K (24%; +37 K) with graphite, against 86 K. Temperatures outside 50 to 650 °C count as those ends, and without graphite 9 of the 15 precursors didn't decompose below 650 °C. Most of the processes that grew the metal burn the ligands of Ru, Rh or Ir, and none confirms the model's growth from a chloride, or of a silicide or an aluminide. The model also missed our pass mark on published processes for Co, Cu, Ni, Pt, W and four nitrides, with no silicide or aluminide among them. They were listed beforehand, but the model was then changed after runs on closely related cycles, and a few weren't calculated. In rev-vdW-DF2 it grew the metal in 13 of 15 that did (7 if every adsorbate crowds every other, and 4 in RPBE), though two of those were only a Cu precursor's own decomposition. The count stayed at 13 until more of nitrogen's steps were added, which made it 14, but that came after these results had been seen, so the gain is no test. It grew the metal in just 2 of 12 more that had been set aside as poorer tests. It grew a conducting nitride in 2 of 10 that did, and only from 450 °C. Of 28 that gave an oxide, another nitride or nothing, it wrongly grew the conductor in 11 (4 with that crowding), and nothing in 14. With O₂ or O₃ as the only co-reactant, all 12 processes of Co, Cu, Ni and W really gave oxides, but it gave the metal in 7. It was off by a mean 122 K (23% of the absolute temperature; +89 K with its sign) in 11 lowest reported temperatures of growth, most of all on the nitrides, against 79 K for guessing their median. In 11 temperatures of decomposition, many only bounds and none on Cu or Ni, it was off by 264 K (51%; +264 K), or 135 K (26%; +84 K) with graphite, against 66 K. Those figures count as 650 °C the 2 that didn't grow below that, and the 7 that didn't decompose (1 with graphite)."], "members": [{"member": "CH3OH", "note": "In the model all sites are alike, and each fragment and top has the best place that was found, so on this face every site can act as the step's edge, and the terraces have no paths of their own. As the precursor lands, a ligand already lets go of much of its hold on the metal, so its binding includes that, and its first barriers aren't those of the whole molecule. Whether a search finds such a form is partly chance, and can make similar precursors' binding differ by over 2 eV. The precursor's carbon has no sink in the model's main runs, so any that stays shuts the face, and limits the growth by assumption. A lack of deposition by the precursor alone, or a window's upper end, is therefore no sign that it's stable. In the other limit, if its carbon can also become graphite with no barrier, which may be too easy, the precursor alone first goes on depositing at 150 °C in rev-vdW-DF2. Only bare C atoms and chains become graphite, so any other fragments can jam the face, and delay that by over 100 K.", "rev-vdW-DF2": 0.0, "r²SCAN+rVV10": 0.0, "optB88-vdW": 0.0, "RPBE": 0.0}, {"member": "H2", "note": "In the model all sites are alike, and each fragment and top has the best place that was found, so on this face every site can act as the step's edge, and the terraces have no paths of their own. As the precursor lands, a ligand already lets go of much of its hold on the metal, so its binding includes that, and its first barriers aren't those of the whole molecule. Whether a search finds such a form is partly chance, and can make similar precursors' binding differ by over 2 eV. The precursor's carbon has no sink in the model's main runs, so any that stays shuts the face, and limits the growth by assumption. A lack of deposition by the precursor alone, or a window's upper end, is therefore no sign that it's stable. In the other limit, if its carbon can also become graphite with no barrier, which may be too easy, the precursor alone first goes on depositing at 150 °C in rev-vdW-DF2. Only bare C atoms and chains become graphite, so any other fragments can jam the face, and delay that by over 100 K. Near or below the simulated amounts of C*, DFT's layers rebuild the face or react, so their saturation is unsure, and a real face may go on reacting.", "rev-vdW-DF2": 0.0, "r²SCAN+rVV10": 0.0, "optB88-vdW": 0.0, "RPBE": 0.0}, {"member": "H2O", "note": "With shared crowding, 0 K. The precursor's own deposition leaves 0 K of rev-vdW-DF2's window if its carbon can also become graphite with no barrier. At 375 °C rev-vdW-DF2 favours solid C after MoH2Cp2, by 0.64 eV an atom; and MoO2 after H2O, by 0.38 eV an atom. The model keeps such atoms on top, for another dose to remove, so a real film may be less pure, or that solid. In the model all sites are alike, and each fragment and top has the best place that was found, so on this face every site can act as the step's edge, and the terraces have no paths of their own. As the precursor lands, a ligand already lets go of much of its hold on the metal, so its binding includes that, and its first barriers aren't those of the whole molecule. Whether a search finds such a form is partly chance, and can make similar precursors' binding differ by over 2 eV. The precursor's carbon has no sink in the model's main runs, so any that stays shuts the face, and limits the growth by assumption. A lack of deposition by the precursor alone, or a window's upper end, is therefore no sign that it's stable. In the other limit, if its carbon can also become graphite with no barrier, which may be too easy, the precursor alone first goes on depositing at 150 °C in rev-vdW-DF2. Only bare C atoms and chains become graphite, so any other fragments can jam the face, and delay that by over 100 K. Near or below the simulated amounts of C* and O*, DFT's layers rebuild the face or react, so their saturation is unsure, and a real face may go on reacting.", "rev-vdW-DF2": 100.0, "r²SCAN+rVV10": 75.0, "optB88-vdW": 100.0, "RPBE": 25.0}, {"member": "HCOOH", "note": "With shared crowding, 0 K. The precursor's own deposition leaves 0 K of rev-vdW-DF2's window if its carbon can also become graphite with no barrier. At 400 °C rev-vdW-DF2 favours solid C after MoH2Cp2, by 0.63 eV an atom; and MoO2 after HCOOH, by 0.60 eV an atom. The model keeps such atoms on top, for another dose to remove, so a real film may be less pure, or that solid. In the model all sites are alike, and each fragment and top has the best place that was found, so on this face every site can act as the step's edge, and the terraces have no paths of their own. As the precursor lands, a ligand already lets go of much of its hold on the metal, so its binding includes that, and its first barriers aren't those of the whole molecule. Whether a search finds such a form is partly chance, and can make similar precursors' binding differ by over 2 eV. The precursor's carbon has no sink in the model's main runs, so any that stays shuts the face, and limits the growth by assumption. A lack of deposition by the precursor alone, or a window's upper end, is therefore no sign that it's stable. In the other limit, if its carbon can also become graphite with no barrier, which may be too easy, the precursor alone first goes on depositing at 150 °C in rev-vdW-DF2. Only bare C atoms and chains become graphite, so any other fragments can jam the face, and delay that by over 100 K. At 375 °C in r²SCAN+rVV10, where no growth is given, Mo starts to deposit within 200 more cycles, though perhaps not as the pure film. A functional was run so long at one temperature at most, so growth may start late at others too. Near or below the simulated amounts of C* and O*, DFT's layers rebuild the face or react, so their saturation is unsure, and a real face may go on reacting.", "rev-vdW-DF2": 50.0, "r²SCAN+rVV10": 25.0, "optB88-vdW": 25.0, "RPBE": 0.0}, {"member": "N2H4", "note": "In the model all sites are alike, and each fragment and top has the best place that was found, so on this face every site can act as the step's edge, and the terraces have no paths of their own. As the precursor lands, a ligand already lets go of much of its hold on the metal, so its binding includes that, and its first barriers aren't those of the whole molecule. Whether a search finds such a form is partly chance, and can make similar precursors' binding differ by over 2 eV. The precursor's carbon has no sink in the model's main runs, so any that stays shuts the face, and limits the growth by assumption. A lack of deposition by the precursor alone, or a window's upper end, is therefore no sign that it's stable. In the other limit, if its carbon can also become graphite with no barrier, which may be too easy, the precursor alone first goes on depositing at 150 °C in rev-vdW-DF2. Only bare C atoms and chains become graphite, so any other fragments can jam the face, and delay that by over 100 K. Near or below the simulated amounts of C* and N*, DFT's layers rebuild the face or react, so their saturation is unsure, and a real face may go on reacting.", "rev-vdW-DF2": 0.0, "r²SCAN+rVV10": 0.0, "optB88-vdW": 0.0, "RPBE": 0.0}, {"member": "NH3", "note": "In the model all sites are alike, and each fragment and top has the best place that was found, so on this face every site can act as the step's edge, and the terraces have no paths of their own. As the precursor lands, a ligand already lets go of much of its hold on the metal, so its binding includes that, and its first barriers aren't those of the whole molecule. Whether a search finds such a form is partly chance, and can make similar precursors' binding differ by over 2 eV. The precursor's carbon has no sink in the model's main runs, so any that stays shuts the face, and limits the growth by assumption. A lack of deposition by the precursor alone, or a window's upper end, is therefore no sign that it's stable. In the other limit, if its carbon can also become graphite with no barrier, which may be too easy, the precursor alone first goes on depositing at 150 °C in rev-vdW-DF2. Only bare C atoms and chains become graphite, so any other fragments can jam the face, and delay that by over 100 K. Near or below the simulated amounts of C* and N*, DFT's layers rebuild the face or react, so their saturation is unsure, and a real face may go on reacting.", "rev-vdW-DF2": 0.0, "r²SCAN+rVV10": 0.0, "optB88-vdW": 0.0, "RPBE": 0.0}, {"member": "O2", "note": "With shared crowding, 0 K. The precursor's own deposition leaves 0 K of rev-vdW-DF2's window if its carbon can also become graphite with no barrier. At 350 °C rev-vdW-DF2 favours solid C after MoH2Cp2, by 0.66 eV an atom; and MoO2 after O2, by 1.55 eV an atom. The model keeps such atoms on top, for another dose to remove, so a real film may be less pure, or that solid. With O2 or O3 alone, all 12 checked published processes of Co, Cu, Ni and W gave oxides, which can't grow in these cycles, so the growth of metallic Mo is probably false. In the model all sites are alike, and each fragment and top has the best place that was found, so on this face every site can act as the step's edge, and the terraces have no paths of their own. As the precursor lands, a ligand already lets go of much of its hold on the metal, so its binding includes that, and its first barriers aren't those of the whole molecule. Whether a search finds such a form is partly chance, and can make similar precursors' binding differ by over 2 eV. The precursor's carbon has no sink in the model's main runs, so any that stays shuts the face, and limits the growth by assumption. A lack of deposition by the precursor alone, or a window's upper end, is therefore no sign that it's stable. In the other limit, if its carbon can also become graphite with no barrier, which may be too easy, the precursor alone first goes on depositing at 150 °C in rev-vdW-DF2. Only bare C atoms and chains become graphite, so any other fragments can jam the face, and delay that by over 100 K. MoO3 leaves as fast as its vapour pressure in the model allows at 300 to 375 °C in RPBE. That rate is an upper bound, and the pressure can be several powers of ten off, so any etching, onset or end of growth there is unsure. At 100 °C in rev-vdW-DF2 the cycles don't settle, but swing, and their mean is given. Such swings need the model's uniform layer, and may not be real. Up to 400 °C the film is etched as MoO3 in only some functionals (350 to 400 °C in RPBE), so that may be their error. At 350 °C that gas's vapour pressure is about 1e-16 Pa in rev-vdW-DF2, 1e-20 Pa in r²SCAN+rVV10, 1e-17 Pa in optB88-vdW and 1e-5 Pa in RPBE. Near or below the simulated amounts of O*, DFT's layers rebuild the face or react, so their saturation is unsure, and a real face may go on reacting.", "rev-vdW-DF2": 125.0, "r²SCAN+rVV10": 75.0, "optB88-vdW": 125.0, "RPBE": 75.0}, {"member": "O2 and then H2", "note": "With shared crowding, 0 K. The precursor's own deposition leaves 0 K of rev-vdW-DF2's window if its carbon can also become graphite with no barrier. At 350 °C rev-vdW-DF2 favours solid C after MoH2Cp2, by 0.66 eV an atom; and MoO2 after O2, by 1.55 eV an atom; and MoO2 after H2, by 0.41 eV an atom. The model keeps such atoms on top, for another dose to remove, so a real film may be less pure, or that solid. In the model all sites are alike, and each fragment and top has the best place that was found, so on this face every site can act as the step's edge, and the terraces have no paths of their own. As the precursor lands, a ligand already lets go of much of its hold on the metal, so its binding includes that, and its first barriers aren't those of the whole molecule. Whether a search finds such a form is partly chance, and can make similar precursors' binding differ by over 2 eV. The precursor's carbon has no sink in the model's main runs, so any that stays shuts the face, and limits the growth by assumption. A lack of deposition by the precursor alone, or a window's upper end, is therefore no sign that it's stable. In the other limit, if its carbon can also become graphite with no barrier, which may be too easy, the precursor alone first goes on depositing at 150 °C in rev-vdW-DF2. Only bare C atoms and chains become graphite, so any other fragments can jam the face, and delay that by over 100 K. MoO3 leaves as fast as its vapour pressure in the model allows at 300 to 375 °C in RPBE. That rate is an upper bound, and the pressure can be several powers of ten off, so any etching, onset or end of growth there is unsure. At 100 °C in rev-vdW-DF2 the cycles don't settle, but swing, and their mean is given. Such swings need the model's uniform layer, and may not be real. Up to 400 °C the film is etched as MoO3 in only some functionals (350 to 400 °C in RPBE), so that may be their error. At 350 °C that gas's vapour pressure is about 1e-16 Pa in rev-vdW-DF2, 1e-20 Pa in r²SCAN+rVV10, 1e-17 Pa in optB88-vdW and 1e-5 Pa in RPBE. Near or below the simulated amounts of O*, DFT's layers rebuild the face or react, so their saturation is unsure, and a real face may go on reacting.", "rev-vdW-DF2": 150.0, "r²SCAN+rVV10": 75.0, "optB88-vdW": 125.0, "RPBE": 75.0}, {"member": "O3", "note": "With shared crowding, 0 K. The precursor's own deposition leaves 0 K of rev-vdW-DF2's window if its carbon can also become graphite with no barrier. At 350 °C rev-vdW-DF2 favours solid C after MoH2Cp2, by 0.66 eV an atom; and MoO2 after O3, by 1.69 eV an atom. The model keeps such atoms on top, for another dose to remove, so a real film may be less pure, or that solid. With O2 or O3 alone, all 12 checked published processes of Co, Cu, Ni and W gave oxides, which can't grow in these cycles, so the growth of metallic Mo is probably false. In the model all sites are alike, and each fragment and top has the best place that was found, so on this face every site can act as the step's edge, and the terraces have no paths of their own. As the precursor lands, a ligand already lets go of much of its hold on the metal, so its binding includes that, and its first barriers aren't those of the whole molecule. Whether a search finds such a form is partly chance, and can make similar precursors' binding differ by over 2 eV. The precursor's carbon has no sink in the model's main runs, so any that stays shuts the face, and limits the growth by assumption. A lack of deposition by the precursor alone, or a window's upper end, is therefore no sign that it's stable. In the other limit, if its carbon can also become graphite with no barrier, which may be too easy, the precursor alone first goes on depositing at 150 °C in rev-vdW-DF2. Only bare C atoms and chains become graphite, so any other fragments can jam the face, and delay that by over 100 K. MoO3 leaves as fast as its vapour pressure in the model allows at 300 to 375 °C in RPBE. That rate is an upper bound, and the pressure can be several powers of ten off, so any etching, onset or end of growth there is unsure. At 100 °C in rev-vdW-DF2 the cycles don't settle, but swing, and their mean is given. Such swings need the model's uniform layer, and may not be real. Up to 400 °C the film is etched as MoO3 in only some functionals (350 to 400 °C in RPBE), so that may be their error. At 350 °C that gas's vapour pressure is about 1e-16 Pa in rev-vdW-DF2, 1e-20 Pa in r²SCAN+rVV10, 1e-17 Pa in optB88-vdW and 1e-5 Pa in RPBE. Near or below the simulated amounts of O*, DFT's layers rebuild the face or react, so their saturation is unsure, and a real face may go on reacting.", "rev-vdW-DF2": 125.0, "r²SCAN+rVV10": 75.0, "optB88-vdW": 125.0, "RPBE": 75.0}, {"member": "O3 and then H2", "note": "With shared crowding, 0 K. The precursor's own deposition leaves 0 K of rev-vdW-DF2's window if its carbon can also become graphite with no barrier. At 350 °C rev-vdW-DF2 favours solid C after MoH2Cp2, by 0.66 eV an atom; and MoO2 after O3, by 1.69 eV an atom; and MoO2 after H2, by 0.41 eV an atom. The model keeps such atoms on top, for another dose to remove, so a real film may be less pure, or that solid. In the model all sites are alike, and each fragment and top has the best place that was found, so on this face every site can act as the step's edge, and the terraces have no paths of their own. As the precursor lands, a ligand already lets go of much of its hold on the metal, so its binding includes that, and its first barriers aren't those of the whole molecule. Whether a search finds such a form is partly chance, and can make similar precursors' binding differ by over 2 eV. The precursor's carbon has no sink in the model's main runs, so any that stays shuts the face, and limits the growth by assumption. A lack of deposition by the precursor alone, or a window's upper end, is therefore no sign that it's stable. In the other limit, if its carbon can also become graphite with no barrier, which may be too easy, the precursor alone first goes on depositing at 150 °C in rev-vdW-DF2. Only bare C atoms and chains become graphite, so any other fragments can jam the face, and delay that by over 100 K. MoO3 leaves as fast as its vapour pressure in the model allows at 300 to 375 °C in RPBE. That rate is an upper bound, and the pressure can be several powers of ten off, so any etching, onset or end of growth there is unsure. At 100 °C in rev-vdW-DF2 the cycles don't settle, but swing, and their mean is given. Such swings need the model's uniform layer, and may not be real. Up to 400 °C the film is etched as MoO3 in only some functionals (350 to 400 °C in RPBE), so that may be their error. At 350 °C that gas's vapour pressure is about 1e-16 Pa in rev-vdW-DF2, 1e-20 Pa in r²SCAN+rVV10, 1e-17 Pa in optB88-vdW and 1e-5 Pa in RPBE. Near or below the simulated amounts of O*, DFT's layers rebuild the face or react, so their saturation is unsure, and a real face may go on reacting.", "rev-vdW-DF2": 150.0, "r²SCAN+rVV10": 75.0, "optB88-vdW": 125.0, "RPBE": 75.0}], "agreement": {"margin": 25.0, "all methods but RPBE": {"on_each_member's_sign": {"agree": 5, "disagree": 0, "too_close_to_tell": 5}, "on_each_pair's_order": {"agree": 25, "disagree": 0, "too_close_to_tell": 20}}, "all methods": {"on_each_member's_sign": {"agree": 4, "disagree": 0, "too_close_to_tell": 6}, "on_each_pair's_order": {"agree": 20, "disagree": 0, "too_close_to_tell": 25}}, "r²SCAN+rVV10 against rev-vdW-DF2": {"on_each_member's_sign": {"agree": 5, "disagree": 0, "too_close_to_tell": 5}, "on_each_pair's_order": {"agree": 25, "disagree": 0, "too_close_to_tell": 20}, "mean_difference": -30.0, "mean_absolute_difference_as_percent_of_the_mean_size": 42.9, "mean_absolute_difference_in_changes_between_members_as_percent_of_their_mean_size": 46.4}, "optB88-vdW against rev-vdW-DF2": {"on_each_member's_sign": {"agree": 5, "disagree": 0, "too_close_to_tell": 5}, "on_each_pair's_order": {"agree": 25, "disagree": 0, "too_close_to_tell": 20}, "mean_difference": -7.5, "mean_absolute_difference_as_percent_of_the_mean_size": 10.7, "mean_absolute_difference_in_changes_between_members_as_percent_of_their_mean_size": 15.2}, "RPBE against rev-vdW-DF2": {"on_each_member's_sign": {"agree": 4, "disagree": 0, "too_close_to_tell": 6}, "on_each_pair's_order": {"agree": 22, "disagree": 0, "too_close_to_tell": 23}, "mean_difference": -37.5, "mean_absolute_difference_as_percent_of_the_mean_size": 53.6, "mean_absolute_difference_in_changes_between_members_as_percent_of_their_mean_size": 50.0}}}]}